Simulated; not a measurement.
{"material": "Pm-3m NbIr₃(111) on R-3c AlF₃(0001)", "family": "metals on semiconductors and insulators", "design": {"substrate": "AlF3", "film": "NbIr3", "fit": 1}, "method": "One abrupt interface between two stoichiometric slabs in vacuum, at 0 K, with the film strained to the substrate. Indices are on the axes of each space group's standard setting. Each crystal was relaxed beforehand in r²SCAN+rVV10 in VASP. The learned potential PET-MAD ranked its faces and endings, and with D3 chose the arrangement, and but for magnetic metals and some other magnets set the film's thinning and inner displacements and each slab's far face, which DFT holds as they are. r²SCAN+rVV10 in our DFT code (PAW, 480 eV, dipole correction) relaxed up to 6 Å on each side of the interface, and the same atoms of each slab alone, for up to three pairs of endings. The values are those of the pair with the highest work of separation less the cost of its two cuts, which is the potential's less what the bare slabs gain in DFT. Band edges are those of the unstrained bulk crystals in HSE06, plus any spin–orbit shift from r²SCAN in VASP, lined up by the atoms' potentials in each slab's middle, and followed to the interface along any field there.", "check_against_measurements": {"summary": "The barriers were compared with published measurements on 249 pairs, whatever face was measured and with a pair's two barriers related by its measured gap, and were 0.45 eV off for electrons and 0.53 for holes (root mean square), with the largest misses on wide gaps. Their differences between two substrates under one metal beat predicting none, though for electrons only narrowly without the gaps of over 5 eV, but those between two metals on one substrate didn't: they were 0.44 eV off against 0.38, though 70% of those measured at 0.2 eV or more had the right sign. The works were compared with those of 62 pairs, mostly from liquid drops on ceramics or glass and then raised by 28% (the median by which the solid metals' calculated surface energies exceed their liquids' measured surface tensions), and were 0.76 J/m² too high on average, most of all on nitrides, SiC and diamond, and their differences were worse than predicting none (1.04 against 0.54 J/m²). The dipole is unchecked. Where two metals' barriers were calculated to differ by 0.65 eV or more, the measured difference was typically a third of that, so a ranking of metals is the calculation's, and may not hold in real contacts. The 25 electron barriers that were calculated at 0.6 eV or less, with 1.5 eV or more for holes, were 0.5 eV too low on average. About a fifth of the library was added after this comparison: most of its magnets, ordered alloys and semimetals, every crystal of over 24 atoms, and those with Pr, Nd or a noble gas. Eleven electron barriers with those metals, seven of them Cr's, were then 0.77 eV off, or 0.43 without Cr on BN, which was 2.2 eV too low. Three more were stopped unfinished.", "properties": {"electron barrier": {"bar": "missed, with an error in a change of substrate of 0.63 eV, against a bar of 0.40 and 1.31 for predicting no change", "least_change_taken_as_resolved": "0.65 eV"}, "hole barrier": {"bar": "missed, with an error in a change of substrate of 0.80 eV, against a bar of 0.40 and 1.71 for predicting no change", "least_change_taken_as_resolved": "0.8 eV"}}, "failed": {"a barrier's change between two metals on one substrate": "an error of 0.44 eV, against a bar of 0.40 and 0.38 for predicting no change", "work of separation": "an error in a change of 1.04 J/m², against a bar of 0.45 and 0.54 for predicting no change"}}, "known_limit": "Against measurements of liquid metals on crystals with a gap, this method's works of separation did worse than predicting no change. They are those of ideal, clean faces, and can be many times the measured ones, above all on diamond, SiC and nitrides. Our DFT code often warns that a k-mesh, which is shifted off Γ, lacks the crystal's symmetry. For 107 bulk crystals with that warning, the HSE06 gaps were within 0.1 eV of VASP's. Its effect on the slabs is untested.", "warnings": ["Nothing tests how far the two crystals would react in time, or whether this interface could be grown. Other faces, endings or oxygen contents can give very different values."], "caution": "Some of these results are doubtful; see the notes after them.", "substrate": {"formula": "AlF3", "space_group": "R-3c", "lattice_lengths_A": [4.795, 4.795, 12.48], "face": "(0001)", "cells_in_the_ending": 2, "outer_planes_before_relaxing": "F₃, Al₂ at 1.0 Å, F₆ at 2.1 Å", "on_the_relaxed_bare_face": "each element's outermost atom lies at a depth of 0.0 Å for F and 1.4 Å for Al", "hse06_gap_eV": 10.75, "r2scan_rvv10_gap_without_spin_orbit_coupling_eV": 9.22, "spin_orbit_coupling_included": false, "bare_ionisation_energy_eV": 14.45, "bare_electron_affinity_eV": 3.71}, "film": {"formula": "NbIr3", "space_group": "Pm-3m", "lattice_lengths_A": [3.888, 3.888, 3.888], "face": "(111)", "cells_in_the_ending": 1, "outer_planes_before_relaxing": "NbIr₃, NbIr₃ at 2.2 Å", "on_the_relaxed_bare_face": "each element's outermost atom lies at a depth of 0.0 Å for Nb and 0.0 Å for Ir", "note": "The lattice lengths are the unstrained crystal's, and the bare levels the strained film's.", "bare_work_function_eV": 5.32}, "fit": "3 cells of NbIr₃(111) on 4 of AlF₃(0001), with [1-21] along [1-210], in 79.7 Å² and 216 atoms; the film is strained by +0.7% and +0.7% in the plane and −0.1% along its normal", "values": {"electron_barrier_eV": 3.78, "hole_barrier_eV": 6.97, "work_of_separation_J_per_m2": 1.01, "shortest_distance_across_A": 2.08, "interface_dipole_eV": -2.17}, "standard_errors": {}, "definitions": {"electron_barrier_eV": "The substrate's conduction edge less the Fermi level.", "hole_barrier_eV": "The Fermi level less the substrate's valence edge.", "work_of_separation_J_per_m2": "The energy to part the interface into two relaxed slabs, with the film still strained.", "shortest_distance_across_A": "The shortest distance between an atom of the substrate and one of the film.", "interface_dipole_eV": "How far joining raises the film's levels against the substrate's, from where a common vacuum level puts them."}, "search": ["the learned potential PET-MAD, with D3's dispersion, relaxed 32 placings of 2 pairs of endings, and has a work of separation of 0.94 J/m² for this one", "AlF₃(0001) is made neutral by a partly filled outer plane, and ends, before relaxing and in 2 cells of its face, in F₃, Al₂ at 1.0 Å, F₆ at 2.1 Å", "NbIr₃ ends, before relaxing and in one cell of its face, in NbIr₃, NbIr₃ at 2.2 Å"], "other_endings": ["in the same DFT with AlF₃ ending in F, Al at 1.0 Å, F₅ at 2.1 Å, which ranks 0.06 J/m² behind: electron barrier 4.07 eV, hole barrier 6.67 eV, dipole −1.40 eV and work of separation 0.90 J/m², with a bare ionisation energy of 13.39 eV for AlF₃ and Nb–F nearest across (its joined cell's furthest atom, of F, moved 3.21 Å; less sure, for a rearranged joined cell, a rearranged bare slab and the start of a reaction or of mixing)"], "bonding": "shortest distance across 2.08 Å (Nb–F, the film's atom first); contacts within 1.17 times their covalent radii and 0.7 Å of both atoms' shortest: Nb–F 2.5 per nm² at 2.08–2.09 Å, Ir–F 5.0 per nm² at 2.16–2.19 Å, Ir–Al 2.5 per nm² at 2.69–2.73 Å", "structure": {"cell_A": [[-9.59, 0.0, 0.0], [4.795, -8.305, 0.0], [0.0, 0.0, 46.08]], "symbols": "F F F Al Al F F F F F F Al Al F F F F F F Al Al F F F F F F Al Al F F F F F F Al Al F F F F F F Al Al F F F F F F Al Al F F F F F F Al Al F F F F F F Al Al F F F F F F Al Al F F F F F F Al Al F F F F F F Al Al F F F F F F Al Al F F F F F F Al Al F F F F F F Al Al F F F F F F Al Al F F F F F F Al Al F F F F F F Al Al F F F Nb Ir Ir Ir Nb Ir Ir Ir Nb Ir Ir Ir Nb Ir Ir Ir Nb Ir Ir Ir Nb Ir Ir Ir Nb Ir Ir Ir Nb Ir Ir Ir Nb Ir Ir Ir Nb Ir Ir Ir Nb Ir Ir Ir Nb Ir Ir Ir Nb Ir Ir Ir Nb Ir Ir Ir Nb Ir Ir Ir Nb Ir Ir Ir Nb Ir Ir Ir Nb Ir Ir Ir", "substrate_atoms": 144, "positions_from_the_learned_potential_A": [[-4.76, -2.75, 6.99], [-1.06, -4.08, 7.58], [0.32, -1.86, 7.19], [-4.78, -2.74, 8.6], [-0.17, -2.9, 8.37], [-1.51, -2.47, 9.48], [0.56, -4.13, 9.51], [-1.46, -5.79, 9.54], [-3.9, -6.66, 9.4], [-4.33, -4.22, 9.39], [0.88, -1.7, 9.57], [-2.36, -1.34, 10.55], [-4.87, -5.57, 10.52], [-0.95, -4.41, 11.59], [-2.9, -2.76, 11.57], [-0.93, -1.12, 11.6], [-5.74, -4.39, 11.57], [-5.27, -6.93, 11.6], [-3.38, -5.26, 11.54], [-2.41, -4.15, 12.61], [-9.58, -0.0, 12.64], [0.96, -3.88, 13.67], [0.48, -1.38, 13.67], [-1.44, -3.04, 13.67], [-3.84, -3.88, 13.67], [-1.91, -5.54, 13.67], [-3.84, -7.19, 13.67], [0.0, -2.77, 14.71], [-4.8, -2.77, 14.71], [-0.96, -1.66, 15.75], [-0.48, -4.15, 15.75], [1.44, -2.5, 15.75], [-3.35, -5.81, 15.75], [-5.28, -4.15, 15.75], [-3.35, -2.5, 15.75], [-2.4, -1.38, 16.79], [-4.8, -5.54, 16.79], [-6.24, -5.26, 17.83], [-4.31, -6.92, 17.83], [0.96, -4.43, 17.83], [-1.44, -5.26, 17.83], [-1.91, -2.77, 17.83], [-3.84, -4.43, 17.83], [0.0, -0.0, 18.87], [-2.4, -4.15, 18.87], [1.44, -3.04, 19.91], [-0.48, -1.38, 19.91], [-5.75, -3.88, 19.91], [-3.35, -3.04, 19.91], [-2.88, -5.54, 19.91], [-0.96, -3.88, 19.91], [0.02, -2.77, 20.92], [-4.82, -2.77, 20.95], [-3.84, -6.6, 22.05], [-4.43, -4.14, 22.08], [0.92, -1.7, 22.1], [-1.45, -2.55, 21.94], [0.61, -4.17, 21.92], [-1.43, -5.75, 21.9], [-4.84, -5.56, 23.14], [-2.37, -1.38, 22.91], [-5.8, -4.59, 24.38], [-5.11, -6.98, 24.28], [-3.4, -5.16, 24.15], [-0.89, -4.27, 23.84], [-3.04, -2.74, 23.9], [-0.97, -1.22, 24.05], [2.25, -4.27, 25.32], [-2.26, -4.03, 24.86], [-1.81, -5.31, 25.93], [0.57, -3.89, 25.92], [-1.84, -2.73, 25.91], [-2.36, -6.9, 6.99], [1.33, -8.23, 7.58], [2.72, -6.01, 7.19], [-2.38, -6.89, 8.6], [2.22, -7.05, 8.37], [0.88, -6.62, 9.48], [2.95, -8.28, 9.51], [-3.86, -1.64, 9.54], [-6.3, -2.5, 9.4], [-6.73, -0.06, 9.39], [3.28, -5.86, 9.57], [0.04, -5.49, 10.55], [-7.27, -1.41, 10.52], [-3.35, -0.26, 11.59], [-0.5, -6.91, 11.57], [1.46, -5.27, 11.6], [-8.13, -0.23, 11.57], [-7.67, -2.78, 11.6], [-5.78, -1.11, 11.54], [-0.01, -8.3, 12.61], [-7.18, -4.15, 12.64], [3.35, -8.03, 13.67], [2.88, -5.54, 13.67], [0.96, -7.19, 13.67], [-1.44, -8.03, 13.67], [-4.31, -1.38, 13.67], [-6.24, -3.04, 13.67], [2.4, -6.92, 14.71], [-2.4, -6.92, 14.71], [1.44, -5.81, 15.75], [-2.88, -0.0, 15.75], [3.84, -6.65, 15.75], [-5.75, -1.66, 15.75], [-7.68, -0.0, 15.75], [-0.96, -6.65, 15.75], [-0.0, -5.54, 16.79], [-7.19, -1.38, 16.79], [-8.63, -1.11, 17.83], [-6.71, -2.77, 17.83], [-1.44, -0.27, 17.83], [-3.84, -1.11, 17.83], [0.48, -6.92, 17.83], [-6.24, -0.27, 17.83], [2.4, -4.15, 18.87], [-4.8, -0.0, 18.87], [3.84, -7.19, 19.91], [1.91, -5.54, 19.91], [-3.35, -8.03, 19.91], [-0.96, -7.19, 19.91], [-5.28, -1.38, 19.91], [1.44, -8.03, 19.91], [2.41, -6.93, 20.92], [-2.41, -6.92, 20.95], [-6.24, -2.44, 22.06], [-2.02, -8.28, 22.09], [3.32, -5.86, 22.11], [0.96, -6.69, 21.95], [-1.8, -0.03, 21.91], [-3.84, -1.6, 21.91], [-7.25, -1.4, 23.14], [0.04, -5.52, 22.91], [-8.21, -0.45, 24.37], [-7.52, -2.82, 24.26], [-5.8, -1.01, 24.17], [-3.29, -0.13, 23.83], [-0.63, -6.89, 23.87], [1.43, -5.35, 24.09], [-0.19, -0.18, 25.32], [0.13, -8.16, 24.84], [-4.2, -1.11, 25.97], [2.97, -8.08, 25.87], [0.47, -6.89, 25.94], [2.12, -6.57, 39.09], [-0.29, -2.39, 39.08], [-2.63, -1.03, 39.08], [4.5, -7.99, 39.08], [-1.07, -1.04, 36.96], [1.33, -5.19, 36.92], [3.72, -6.57, 36.92], [1.33, -7.95, 36.91], [-4.27, -1.03, 34.66], [2.93, -7.95, 34.66], [0.53, -6.57, 34.67], [-1.87, -2.42, 34.66], [2.13, -6.57, 32.47], [-0.26, -2.42, 32.43], [-2.66, -1.03, 32.43], [4.53, -7.95, 32.44], [-1.05, -1.04, 30.08], [1.32, -5.18, 30.17], [3.73, -6.58, 30.18], [1.35, -7.96, 30.19], [-4.31, -1.08, 28.05], [2.9, -7.94, 28.02], [0.53, -0.95, 27.84], [-1.89, -2.46, 28.05], [-7.47, -1.03, 39.09], [-5.09, -5.15, 39.08], [2.16, -3.8, 39.08], [-5.09, -2.45, 39.08], [-5.87, -3.81, 36.96], [-3.47, -7.96, 36.92], [-5.87, -1.03, 36.92], [1.33, -2.41, 36.91], [0.53, -3.8, 34.66], [-6.66, -2.42, 34.66], [0.53, -1.03, 34.67], [2.92, -5.19, 34.66], [-7.47, -1.03, 32.49], [-5.07, -5.19, 32.44], [2.13, -3.81, 32.44], [-5.07, -2.42, 32.43], [-5.88, -3.81, 30.1], [-3.47, -7.97, 30.22], [-5.87, -1.05, 30.22], [1.31, -2.41, 30.18], [0.57, -3.76, 27.99], [-6.65, -2.44, 27.99], [-4.31, -3.82, 28.04], [2.93, -5.15, 27.85], [-2.67, -3.8, 39.09], [-0.29, -7.92, 39.08], [-2.63, -6.57, 39.08], [-0.3, -5.22, 39.08], [-1.07, -6.58, 36.96], [-3.47, -2.42, 36.92], [-1.08, -3.8, 36.92], [-3.47, -5.18, 36.91], [-4.27, -6.57, 34.66], [-1.87, -5.19, 34.66], [-4.27, -3.8, 34.67], [-1.87, -7.95, 34.66], [-2.67, -3.8, 32.48], [-0.27, -7.96, 32.45], [-2.68, -6.57, 32.45], [-0.26, -5.19, 32.43], [-1.06, -6.59, 30.14], [-3.45, -2.41, 30.2], [-1.06, -3.81, 30.19], [-3.47, -5.2, 30.22], [-4.27, -6.56, 28.05], [-1.9, -5.2, 28.07], [0.53, -6.57, 28.06], [-1.86, -7.95, 28.06]], "relaxed_positions_A": [[-4.76, -2.75, 6.99], [-1.06, -4.08, 7.58], [0.32, -1.86, 7.19], [-4.78, -2.74, 8.6], [-0.17, -2.9, 8.37], [-1.51, -2.47, 9.48], [0.56, -4.13, 9.51], [-1.46, -5.79, 9.54], [-3.9, -6.66, 9.4], [-4.33, -4.22, 9.39], [0.88, -1.7, 9.57], [-2.36, -1.34, 10.55], [-4.87, -5.57, 10.52], [-0.95, -4.41, 11.59], [-2.9, -2.76, 11.57], [-0.93, -1.12, 11.6], [-5.74, -4.39, 11.57], [-5.27, -6.93, 11.6], [-3.38, -5.26, 11.54], [-2.41, -4.15, 12.61], [-9.58, -0.0, 12.64], [0.96, -3.88, 13.67], [0.48, -1.38, 13.67], [-1.44, -3.04, 13.67], [-3.84, -3.88, 13.67], [-1.91, -5.54, 13.67], [-3.84, -7.19, 13.67], [0.0, -2.77, 14.71], [-4.8, -2.77, 14.71], [-0.96, -1.66, 15.75], [-0.48, -4.15, 15.75], [1.44, -2.5, 15.75], [-3.35, -5.81, 15.75], [-5.28, -4.15, 15.75], [-3.35, -2.5, 15.75], [-2.4, -1.38, 16.79], [-4.8, -5.54, 16.79], [-6.24, -5.26, 17.83], [-4.31, -6.92, 17.83], [0.96, -4.43, 17.83], [-1.44, -5.26, 17.83], [-1.91, -2.77, 17.83], [-3.84, -4.43, 17.83], [0.0, 0.0, 18.87], [-2.4, -4.15, 18.87], [1.44, -3.04, 19.91], [-0.48, -1.38, 19.91], [-5.75, -3.88, 19.91], [-3.35, -3.04, 19.91], [-2.88, -5.54, 19.91], [-0.96, -3.88, 19.91], [0.02, -2.77, 20.94], [-4.81, -2.77, 20.97], [-3.84, -6.6, 22.04], [-4.44, -4.15, 22.07], [0.94, -1.71, 22.08], [-1.45, -2.54, 21.93], [0.6, -4.17, 21.92], [-1.42, -5.75, 21.9], [-4.84, -5.58, 23.16], [-2.37, -1.38, 22.93], [-5.81, -4.6, 24.35], [-5.09, -7.0, 24.27], [-3.39, -5.16, 24.12], [-0.9, -4.26, 23.83], [-3.04, -2.74, 23.89], [-0.97, -1.22, 24.05], [2.26, -4.3, 25.36], [-2.26, -4.02, 24.87], [-1.82, -5.3, 25.93], [0.57, -3.89, 25.9], [-1.89, -2.71, 25.9], [-2.36, -6.9, 6.99], [1.33, -8.23, 7.58], [2.72, -6.01, 7.19], [-2.38, -6.89, 8.6], [2.22, -7.05, 8.37], [0.88, -6.62, 9.48], [2.95, -8.28, 9.51], [-3.86, -1.64, 9.54], [-6.3, -2.5, 9.4], [-6.73, -0.06, 9.39], [3.28, -5.86, 9.57], [0.04, -5.49, 10.55], [-7.27, -1.41, 10.52], [-3.35, -0.26, 11.59], [-0.5, -6.91, 11.57], [1.46, -5.27, 11.6], [-8.13, -0.23, 11.57], [-7.67, -2.78, 11.6], [-5.78, -1.11, 11.54], [-0.01, -8.3, 12.61], [-7.18, -4.15, 12.64], [3.35, -8.03, 13.67], [2.88, -5.54, 13.67], [0.96, -7.19, 13.67], [-1.44, -8.03, 13.67], [-4.31, -1.38, 13.67], [-6.24, -3.04, 13.67], [2.4, -6.92, 14.71], [-2.4, -6.92, 14.71], [1.44, -5.81, 15.75], [-2.88, 0.0, 15.75], [3.84, -6.65, 15.75], [-5.75, -1.66, 15.75], [-7.68, 0.0, 15.75], [-0.96, -6.65, 15.75], [0.0, -5.54, 16.79], [-7.19, -1.38, 16.79], [-8.63, -1.11, 17.83], [-6.71, -2.77, 17.83], [-1.44, -0.27, 17.83], [-3.84, -1.11, 17.83], [0.48, -6.92, 17.83], [-6.24, -0.27, 17.83], [2.4, -4.15, 18.87], [-4.8, 0.0, 18.87], [3.84, -7.19, 19.91], [1.91, -5.54, 19.91], [-3.35, -8.03, 19.91], [-0.96, -7.19, 19.91], [-5.28, -1.38, 19.91], [1.44, -8.03, 19.91], [2.41, -6.93, 20.94], [-2.41, -6.92, 20.97], [-6.24, -2.44, 22.05], [-2.03, -8.3, 22.07], [3.33, -5.87, 22.09], [0.96, -6.68, 21.95], [-1.82, -0.03, 21.91], [-3.83, -1.61, 21.9], [-7.24, -1.41, 23.16], [0.04, -5.51, 22.94], [-8.22, -0.46, 24.33], [-7.49, -2.83, 24.27], [-5.79, -0.99, 24.15], [-3.31, -0.13, 23.83], [-0.64, -6.89, 23.86], [1.43, -5.34, 24.08], [-0.17, -0.22, 25.36], [0.13, -8.14, 24.85], [-4.2, -1.07, 25.97], [2.97, -8.06, 25.88], [0.48, -6.85, 25.93], [2.09, -6.53, 39.1], [-0.33, -2.35, 39.09], [-2.67, -0.99, 39.09], [4.47, -7.95, 39.09], [-1.11, -1.0, 36.97], [1.29, -5.15, 36.92], [3.68, -6.53, 36.92], [1.29, -7.91, 36.92], [-4.3, -0.99, 34.67], [2.89, -7.92, 34.67], [0.49, -6.53, 34.67], [-1.9, -2.38, 34.67], [2.09, -6.53, 32.47], [-0.3, -2.38, 32.44], [-2.7, -0.99, 32.43], [4.49, -7.91, 32.44], [-1.08, -0.99, 30.1], [1.3, -5.12, 30.17], [3.71, -6.52, 30.17], [1.3, -7.93, 30.2], [-4.33, -1.03, 28.05], [2.88, -7.91, 28.04], [0.52, -0.92, 27.86], [-1.9, -2.41, 28.07], [-7.5, -0.99, 39.1], [-5.12, -5.12, 39.09], [2.13, -3.76, 39.09], [-5.13, -2.41, 39.09], [-5.9, -3.77, 36.97], [-3.5, -7.92, 36.92], [-5.91, -1.0, 36.92], [1.29, -2.37, 36.92], [0.49, -3.76, 34.67], [-6.7, -2.38, 34.67], [0.49, -0.99, 34.67], [2.89, -5.15, 34.67], [-7.5, -0.99, 32.48], [-5.1, -5.14, 32.44], [2.09, -3.76, 32.44], [-5.1, -2.38, 32.43], [-5.91, -3.75, 30.15], [-3.51, -7.91, 30.23], [-5.88, -1.0, 30.22], [1.27, -2.39, 30.19], [0.53, -3.71, 27.98], [-6.65, -2.38, 28.02], [-4.36, -3.78, 28.06], [2.9, -5.09, 27.89], [-2.7, -3.76, 39.1], [-0.33, -7.88, 39.09], [-2.67, -6.53, 39.09], [-0.33, -5.18, 39.09], [-1.11, -6.54, 36.97], [-3.5, -2.38, 36.92], [-1.11, -3.76, 36.92], [-3.5, -5.14, 36.92], [-4.3, -6.53, 34.67], [-1.9, -5.15, 34.67], [-4.3, -3.76, 34.67], [-1.9, -7.92, 34.67], [-2.7, -3.77, 32.48], [-0.3, -7.92, 32.45], [-2.71, -6.53, 32.45], [-0.3, -5.15, 32.43], [-1.09, -6.54, 30.15], [-3.49, -2.35, 30.21], [-1.07, -3.76, 30.19], [-3.51, -5.17, 30.2], [-4.31, -6.53, 28.05], [-1.92, -5.16, 28.08], [0.51, -6.55, 28.08], [-1.9, -7.94, 28.07]], "largest_force_eV_per_A": 0.184}, "notes_on_the_results": {"warnings": ["AlF₃'s bare levels, and so the dipole, are those of its partly filled plane, and may be far from a real surface's. So may the line-up, where the crystals hardly bond.", "Alone, the slab of AlF₃ has rearranged, moving an atom of F by 1.6 Å. Its bare levels are that slab's, and the work is measured against it."]}, "run_times": ["structure search with the learned potential PET-MAD and D3 (216 atoms): 925 s on 16 vCPUs (AMD EPYC).", "r²SCAN+rVV10 potentials and edges of a bulk crystal in our DFT code (8 atoms): 9 s on 16 vCPUs (AMD EPYC).", "HSE06 band edges of a bulk crystal in our DFT code (8 atoms): 10 s on 16 vCPUs (Intel Xeon).", "r²SCAN+rVV10 relaxation of a slab in our DFT code, 5 runs (72 to 216 atoms): 124 to 2,710 s each on 16 vCPUs (AMD EPYC, Intel Xeon).", "r²SCAN+rVV10 single point of a slab in our DFT code, 2 runs (216 atoms): 233 to 485 s each on 60 vCPUs (AMD EPYC, Intel Xeon).", "r²SCAN+rVV10 single point of a slab in our DFT code, 3 runs (72 to 144 atoms): 103 to 224 s each on 16 vCPUs (AMD EPYC, Intel Xeon)."]}